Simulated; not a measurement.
{"formula": "BaRh3Ge6", "space_group": "Cmcm", "property": "Bader charges", "method": {"name": "r²SCAN, with Bader's analysis of the density", "program": "our DFT code", "known_error": "In our tests on over 100 crystals, our DFT code's and VASP's mean charges of an element differed by 0.01 e in the median, and by about 0.3 e at most, in perchlorates, where our DFT code's match a calculation with all the electrons."}, "notes": ["Sites are numbered by element in the order of the structure's list, and are given only where an element's atoms differ by 0.05 e or more.", "A Bader charge is not an oxidation state: in a salt it's usually smaller, and in an alloy it also counts how the atoms share the space.", "Our own script averages the atoms' charges, and gives any maximum of the density on a bond between two like atoms of a non-metal or metalloid to those atoms.", "Electrons between the atoms, as in an electride, count as an atom's unless the density has a maximum there."], "values": {"mean_charges_e": {"Ba": 1.25, "Rh": -0.63, "Ge": 0.1}, "charges_of_unlike_sites_e": {"Rh1": -0.69, "Rh2": -0.59, "Ge1": 0.33, "Ge2": 0.37, "Ge3": 0.05, "Ge4": -0.09}, "mean_basin_volumes_Å3": {"Ba": 26.0, "Rh": 17.5, "Ge": 19.3}}, "structure": {"cell": {"a": 7.449, "b": 24.597, "c": 4.242}, "sites": [["Ba", "4c", 0, 0.0882, 0.25], ["Rh", "4c", 0, 0.5392, 0.25], ["Rh", "8g", 0.1987, 0.7128, 0.25], ["Ge", "4c", 0, 0.2514, 0.25], ["Ge", "4c", 0, 0.6349, 0.25], ["Ge", "8g", 0.1901, 0.8261, 0.25], ["Ge", "8g", 0.1905, 0.4522, 0.25]], "relaxed_in": "r²SCAN", "starting_structure": "a guess, made by putting other elements into another crystal's structure, and relaxing or resizing it with learned potentials"}, "ground_state": {"method": "r²SCAN", "program": "our DFT code", "energy_above_hull_meV_per_atom": 56, "magnetic_order": "none"}, "run_times": {"this_property": ["Our DFT code, r²SCAN single point with Bader charges (20 atoms, 224 k-points): 44 s on 16 vCPUs (Intel Xeon)."]}}